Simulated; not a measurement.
{"material": "amorphous As₅₁Ge₅Se₄₄", "family": "chalcogenide glasses", "design": {"Ge": 5, "As": 51, "Sb": 0, "Si": 0, "Ga": 0, "chalcogens": {"Se": 100}}, "nominal_atomic_percent": {"As": 51, "Ge": 5, "Se": 44.0}, "method": "One small cell of this glass, which a learned potential quenched from the melt. r²SCAN-D3 in the DFT code relaxed the atoms without spin, in a cell whose volume the potential had set, and HSE06 was run on the result. A gap lies between a cell's highest filled and lowest empty levels at Γ. The gap without tail states leaves about four orbitals per hundred atoms out of each band. The formation energy is from the elements' crystals, with no correction. The quench is many orders of magnitude faster than any real melt's, and the glass has no hydrogen or pores, so a deposited film may be denser or lighter. This composition may crystallise or unmix when it is really melted. In tests r²SCAN-D3 lowered the potential's resting cells by 20 to 75 meV/atom, so the potential's structures are approximate.", "check_against_measurements": "None of these values has been checked against measurements.", "atoms_in_the_cell": {"As": 42, "Ge": 4, "Se": 36}, "shows_crystalline_order": false, "formation_energy_ev_per_atom": 0.006, "r2scan_gap_ev": 0.76, "r2scan_gap_without_tail_states_ev": 1.502, "hse06_gap_ev": 1.088, "hse06_gap_without_tail_states_ev": 1.948, "relaxation": {"converged": true, "steps": 28, "energy_change_ev": -2.574, "largest_force_left_ev_per_angstrom": 0.053}, "structure_from_the_learned_potential": {"cubic_cell_side_angstrom": 13.473, "positions_angstrom": {"As": [[0.476, 13.061, 1.876], [5.866, 12.285, 11.023], [8.341, 4.273, 5.834], [2.895, 5.593, 3.256], [12.85, 13.276, 9.354], [9.357, 7.766, 10.137], [9.134, 6.602, 12.372], [10.795, 8.121, 13.465], [4.983, 8.72, 10.086], [13.004, 10.949, 0.836], [2.968, 11.714, 6.91], [1.379, 9.479, 1.728], [0.041, 12.721, 5.564], [6.173, 4.688, 1.078], [9.226, 1.468, 12.861], [9.861, 8.572, 2.289], [4.652, 6.666, 11.593], [3.581, 13.461, 0.082], [8.393, 6.592, 2.758], [2.329, 11.437, 2.937], [4.846, 6.597, 1.961], [3.408, 12.71, 11.183], [6.359, 7.979, 3.404], [11.766, 1.021, 2.272], [5.356, 8.802, 6.758], [0.752, 2.533, 7.121], [8.252, 10.088, 1.183], [10.078, 3.587, 0.449], [2.452, 5.216, 8.933], [10.78, 13.269, 0.36], [3.599, 3.229, 2.731], [9.735, 4.672, 7.916], [8.032, 10.438, 8.531], [7.344, 0.258, 8.043], [4.057, 3.636, 0.311], [9.393, 12.36, 7.699], [2.579, 10.539, 12.063], [5.937, 11.764, 8.612], [4.285, 1.823, 8.209], [12.916, 6.562, 2.91], [12.363, 0.852, 7.155], [4.902, 5.075, 8.455]], "Ge": [[8.528, 0.608, 4.428], [10.275, 1.487, 10.63], [9.188, 12.239, 1.951], [13.338, 6.038, 6.808]], "Se": [[9.64, 10.072, 12.668], [2.0, 1.759, 9.035], [2.347, 6.142, 11.145], [2.008, 6.971, 7.319], [5.52, 6.839, 5.347], [9.416, 6.23, 4.901], [9.974, 12.169, 4.215], [7.605, 9.587, 6.338], [13.326, 4.95, 4.693], [0.341, 8.654, 3.744], [4.336, 3.632, 6.59], [8.941, 2.719, 9.083], [11.696, 7.694, 7.349], [4.145, 7.906, 0.13], [4.061, 10.258, 5.276], [11.661, 7.215, 9.663], [2.76, 9.633, 9.838], [0.691, 10.926, 7.027], [5.967, 10.044, 11.843], [2.31, 0.115, 5.498], [12.597, 1.796, 10.693], [10.411, 12.579, 9.94], [5.166, 3.241, 9.969], [4.336, 11.696, 1.685], [0.208, 11.09, 11.989], [1.437, 1.082, 0.29], [7.596, 0.507, 2.239], [1.275, 5.757, 1.511], [9.802, 2.584, 4.89], [10.708, 4.838, 11.949], [8.083, 6.162, 8.864], [5.922, 3.632, 3.225], [6.583, 0.3, 5.774], [12.332, 2.968, 1.015], [12.956, 4.229, 8.337], [5.305, 1.632, 13.368]]}}, "structure_relaxed_by_dft": {"cubic_cell_side_angstrom": 13.473, "positions_angstrom": {"As": [[0.491, 0.163, 2.004], [5.537, 12.211, 10.685], [8.581, 4.31, 5.656], [3.055, 5.792, 3.353], [13.148, 0.111, 9.466], [9.539, 7.891, 9.955], [9.035, 6.717, 12.14], [10.827, 7.979, 13.322], [4.484, 8.537, 10.013], [13.211, 11.235, 1.36], [2.582, 11.577, 7.259], [1.484, 9.618, 2.178], [0.044, 13.146, 5.624], [6.004, 4.542, 0.902], [8.941, 1.348, 12.722], [9.903, 8.544, 2.116], [4.541, 6.54, 11.651], [3.254, 13.343, 0.138], [8.557, 6.486, 2.594], [3.143, 11.164, 3.339], [4.926, 6.557, 1.825], [3.11, 12.649, 11.22], [6.535, 7.921, 3.172], [11.632, 1.121, 2.005], [5.49, 8.941, 6.486], [0.929, 2.627, 7.441], [8.298, 10.072, 0.936], [9.723, 3.528, 0.263], [2.978, 4.846, 8.98], [10.69, 13.279, 0.077], [3.667, 3.397, 3.117], [9.834, 4.584, 7.862], [7.893, 10.602, 7.927], [6.742, 0.431, 7.793], [3.716, 3.51, 0.584], [9.453, 12.358, 7.48], [2.437, 10.488, 12.218], [5.521, 11.802, 8.244], [4.634, 1.81, 7.993], [13.02, 6.581, 3.134], [12.416, 1.144, 7.314], [5.482, 4.779, 9.143]], "Ge": [[8.512, 0.658, 4.337], [9.922, 1.418, 10.429], [9.145, 12.287, 1.795], [0.342, 6.151, 7.134]], "Se": [[9.887, 10.085, 12.574], [1.769, 1.388, 9.352], [2.373, 5.688, 11.164], [2.652, 6.74, 7.499], [5.747, 6.925, 5.193], [9.661, 6.28, 4.714], [9.947, 12.211, 4.088], [7.281, 10.21, 5.595], [13.436, 5.096, 5.004], [0.287, 8.689, 4.061], [5.561, 3.785, 6.92], [8.618, 2.717, 8.824], [12.404, 8.025, 7.678], [4.137, 7.956, 0.107], [3.31, 9.783, 5.577], [11.9, 7.333, 9.885], [2.203, 9.305, 10.132], [0.125, 11.179, 6.996], [5.734, 9.961, 11.503], [2.482, 0.041, 5.831], [12.203, 1.966, 10.699], [10.004, 12.536, 9.8], [5.135, 2.665, 10.251], [4.873, 10.495, 2.055], [0.088, 11.051, 12.476], [1.241, 1.156, 13.428], [7.524, 0.538, 2.171], [1.34, 5.788, 1.69], [9.962, 2.521, 4.736], [10.339, 4.747, 11.751], [8.461, 6.541, 8.298], [6.07, 3.706, 3.164], [6.4, 0.459, 5.419], [12.033, 3.154, 0.821], [13.239, 4.411, 8.643], [4.977, 1.557, 0.071]]}}, "run_times": ["a learned potential's quench at 0.5 K/ps in LAMMPS, 4 melts to a run, 4 runs (400 atoms): 4,381 to 7,207 s each on 4 vCPUs (AMD EPYC, Intel Xeon).", "a learned potential's quench of 6 small cells in LAMMPS (79 atoms): 248 s on 4 vCPUs (AMD EPYC).", "r²SCAN-D3 relaxation, 6 runs (79 to 82 atoms): 265 to 395 s each on 16 vCPUs (AMD EPYC, Intel Xeon).", "r²SCAN-D3 single point, 6 runs (79 to 82 atoms): 9 to 26 s each on 16 vCPUs (AMD EPYC, Intel Xeon).", "HSE06 single point, 6 runs (79 to 82 atoms): 31 to 87 s each on 16 vCPUs (AMD EPYC, Intel Xeon)."]}